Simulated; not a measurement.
{"material": "Pnma Mg₂SiO₄(100) on C2/c SrGa₄O₇(100)", "family": "junctions of semiconductors and insulators", "design": {"substrate": "SrGa4O7", "film": "Mg2SiO4", "fit": 1}, "method": "One abrupt interface between two stoichiometric slabs in vacuum, at 0 K, with the film strained to the substrate. Indices are on the axes of each space group's standard setting. Each crystal was relaxed beforehand in r²SCAN+rVV10 in VASP. The learned potential PET-MAD ranked its faces and endings, and with D3 chose the arrangement, and but for magnetic metals and some other magnets set the film's thinning and inner displacements and each slab's far face, which DFT holds as they are. r²SCAN+rVV10 in our DFT code (PAW, 480 eV, dipole correction) relaxed up to 6 Å on each side of the interface, and the same atoms of each slab alone, for up to three pairs of endings. The values are those of the pair with the highest work of separation less the cost of its two cuts, which is the potential's less what the bare slabs gain in DFT. Band edges are those of the unstrained bulk crystals in HSE06, plus any spin–orbit shift from r²SCAN in VASP, lined up by the atoms' potentials in each slab's middle, and followed to the interface along any field there.", "check_against_measurements": {"summary": "The valence offsets were compared with published measurements on 103 pairs, whatever face was measured, and the conduction offsets on 40, many of them derived from measured gaps. They were 0.91 and 0.93 eV off (root mean square). Half of the valence offsets were within 0.38 eV, but 19 missed by over 1 eV, and the worst by 3.9 eV. Sorted afterwards, those with a face that is said to be made neutral by a partly filled plane, or with a warning of a field, did no better than predicting no change, and those with a gap of over 6 eV were about 1.2 eV off. The work and the dipole are unchecked. About a fifth of the library was added after this comparison: most of its magnets, ordered alloys and semimetals, every crystal of over 24 atoms, and those with Pr, Nd or a noble gas.", "properties": {"valence offset": {"bar": "missed, with a mean error in a change of 0.92 eV, against a bar of 0.35 and 1.76 for predicting no change", "least_change_taken_as_resolved": "0.95 eV"}, "conduction offset": {"bar": "missed, with a mean error in a change of 0.70 eV, against a bar of 0.35 and 1.42 for predicting no change", "least_change_taken_as_resolved": "0.95 eV"}}}, "warnings": ["Only those faces of Mg₂SiO₄ that have small cells were tried, so it may have one of lower energy.", "Nothing tests how far the two crystals would react in time, or whether this interface could be grown. Other faces, endings or oxygen contents can give very different values."], "caution": "Some of these results are doubtful; see the notes after them.", "substrate": {"formula": "SrGa4O7", "space_group": "C2/c", "lattice_lengths_A": [13.459, 9.214, 5.705], "face": "(100)", "cells_in_the_ending": 1, "outer_planes_before_relaxing": "Ga₂O₄, Ga₂O₂ at 0.8 Å, Ga₂O₂ at 2.7 Å", "on_the_relaxed_bare_face": "each element's outermost atom lies at a depth of 0.0 Å for O, 0.4 Å for Ga and 4.9 Å for Sr", "hse06_gap_eV": 4.37, "r2scan_rvv10_gap_without_spin_orbit_coupling_eV": 3.16, "spin_orbit_coupling_included": true, "bare_ionisation_energy_eV": 8.57, "bare_electron_affinity_eV": 4.2}, "film": {"formula": "Mg2SiO4", "space_group": "Pnma", "lattice_lengths_A": [10.116, 5.941, 4.739], "face": "(100)", "cells_in_the_ending": 1, "outer_planes_before_relaxing": "Mg, O₂ at 0.6 Å, SiO at 1.3 Å, O at 1.7 Å", "on_the_relaxed_bare_face": "each element's outermost atom lies at a depth of 0.0 Å for Mg, 0.2 Å for O and 0.9 Å for Si", "note": "The lattice lengths are the unstrained crystal's, and the bare levels the strained film's.", "hse06_gap_eV": 6.78, "r2scan_rvv10_gap_without_spin_orbit_coupling_eV": 5.67, "spin_orbit_coupling_included": false, "bare_ionisation_energy_eV": 6.23, "bare_electron_affinity_eV": -0.55}, "fit": "2 cells of Mg₂SiO₄(100) on 1 of SrGa₄O₇(100), with [010] along [001], in 52.6 Å² and 184 atoms; the film is strained by −2.8% and −4.0% in the plane and +2.7% along its normal", "values": {"valence_offset_eV": 0.62, "conduction_offset_eV": 3.03, "work_of_separation_J_per_m2": 2.31, "shortest_distance_across_A": 1.83, "interface_dipole_eV": -1.72, "alignment": "staggered (type II), with the lower conduction edge in SrGa₄O₇ and the higher valence edge in Mg₂SiO₄"}, "standard_errors": {}, "definitions": {"valence_offset_eV": "The film's valence edge less the substrate's.", "conduction_offset_eV": "The film's conduction edge less the substrate's.", "work_of_separation_J_per_m2": "The energy to part the interface into two relaxed slabs, with the film still strained.", "shortest_distance_across_A": "The shortest distance between an atom of the substrate and one of the film.", "interface_dipole_eV": "How far joining raises the film's levels against the substrate's, from where a common vacuum level puts them."}, "search": ["the learned potential PET-MAD, with D3's dispersion, relaxed 32 placings of 3 pairs of endings, and has a work of separation of 2.38 J/m² for this one", "SrGa₄O₇ ends, before relaxing and in one cell of its face, in Ga₂O₄, Ga₂O₂ at 0.8 Å, Ga₂O₂ at 2.7 Å", "Mg₂SiO₄ ends, before relaxing and in one cell of its face, in Mg, O₂ at 0.6 Å, SiO at 1.3 Å, O at 1.7 Å"], "other_endings": ["in the same DFT with SrGa₄O₇ ending in Sr₂O₂, Ga₂O₄ at 1.5 Å, Ga₂O₂ at 2.3 Å, which ranks 0.71 J/m² behind: valence offset −0.54 eV, conduction offset +1.87 eV, dipole +0.35 eV and work of separation 1.59 J/m², with a bare ionisation energy of 5.34 eV for SrGa₄O₇ and Mg–O nearest across (its joined cell's furthest atom, of Sr, moved 1.76 Å; less sure, for a rearranged joined cell)", "in the same DFT with SrGa₄O₇ ending in SrO, Ga₂O₄ at 1.5 Å, Ga₂O₂ at 2.3 Å (the cut goes through a plane of Sr₂O₂, and leaves it partly filled, with SrO), which ranks 0.77 J/m² behind: valence offset +0.39 eV, conduction offset +2.80 eV, dipole +0.02 eV and work of separation 1.36 J/m², with a bare ionisation energy of 6.60 eV for SrGa₄O₇ and Mg–O nearest across (its joined cell's furthest atom, of Sr, moved 1.12 Å)"], "bonding": "shortest distance across 1.83 Å (O–Ga, the film's atom first); contacts within 1.17 times their covalent radii and 0.7 Å of both atoms' shortest: O–Ga 3.8 per nm² at 1.83 Å, Mg–O 9.5 per nm² at 2.03–2.33 Å", "structure": {"cell_A": [[5.705, 0.0, 0.0], [0.0, 9.214, 0.0], [0.0, 0.0, 53.76]], "symbols": "Sr Sr O O O O Ga Ga O O Ga Ga O O O O Ga Ga O O Ga Ga O O Sr Sr O O O O Ga Ga O O Ga Ga O O O O Ga Ga O O Ga Ga O O Sr Sr O O O O Ga Ga O O Ga Ga O O O O Ga Ga O O Ga Ga O O Mg O O Si O O Mg Mg O O Si O O Mg Mg O O Si O O Mg Mg O O Si O O Mg Mg O O Si O O Mg Mg O O Si O O Mg Mg O O Si O O Mg Mg O O Si O O Mg Mg O O Si O O Mg Mg O O Si O O Mg Mg O O Si O O Mg Mg O O Si O O Mg Mg O O Si O O Mg Mg O O Si O O Mg Mg O O Si O O Mg Mg O O Si O O Mg", "substrate_atoms": 72, "positions_from_the_learned_potential_A": [[5.21, 7.0, 7.69], [2.35, 2.21, 7.69], [4.0, 9.19, 7.36], [1.14, 0.02, 7.36], [0.57, 5.06, 8.61], [3.42, 4.14, 8.62], [2.52, 8.66, 8.45], [5.36, 0.55, 8.46], [2.92, 6.91, 8.64], [0.07, 2.3, 8.65], [2.23, 5.38, 9.31], [5.08, 3.83, 9.31], [0.17, 8.38, 9.6], [3.03, 0.83, 9.6], [2.02, 5.16, 11.14], [4.87, 4.06, 11.14], [0.3, 8.4, 11.43], [3.15, 0.81, 11.43], [5.37, 6.83, 12.13], [2.52, 2.38, 12.12], [0.36, 5.19, 12.07], [3.21, 4.03, 12.07], [1.96, 8.78, 12.11], [4.82, 0.44, 12.11], [0.63, 1.73, 13.62], [3.49, 7.49, 13.62], [0.63, 4.28, 13.62], [3.49, 4.94, 13.62], [2.16, 0.44, 15.12], [5.01, 8.78, 15.12], [3.89, 4.05, 15.16], [1.03, 5.16, 15.16], [4.53, 2.37, 15.18], [1.68, 6.84, 15.18], [3.82, 0.81, 15.8], [0.97, 8.4, 15.8], [2.22, 4.02, 16.06], [5.07, 5.2, 16.06], [3.72, 0.59, 17.65], [0.87, 8.62, 17.65], [2.13, 3.79, 17.91], [4.98, 5.42, 17.91], [1.41, 2.24, 18.53], [4.27, 6.98, 18.53], [2.06, 0.56, 18.55], [4.91, 8.66, 18.55], [3.79, 4.17, 18.59], [0.93, 5.04, 18.59], [2.46, 6.34, 20.09], [5.31, 2.88, 20.09], [2.46, 8.88, 20.09], [5.31, 0.33, 20.09], [3.98, 5.09, 21.75], [1.12, 4.14, 21.72], [0.06, 8.62, 21.58], [2.91, 0.6, 21.6], [0.7, 6.95, 21.79], [3.54, 2.28, 21.75], [5.66, 5.4, 22.4], [2.8, 3.82, 22.39], [4.09, 8.62, 22.44], [1.17, 0.71, 22.38], [5.53, 5.07, 24.29], [2.65, 4.06, 24.27], [4.05, 8.42, 24.27], [1.11, 0.88, 24.2], [3.2, 6.91, 24.89], [0.36, 2.25, 25.15], [3.88, 5.24, 25.1], [1.04, 3.94, 25.2], [0.02, 8.74, 24.94], [2.72, 0.34, 24.81], [2.43, 7.96, 46.4], [3.97, 6.97, 46.15], [0.9, 6.97, 46.16], [5.29, 7.63, 45.48], [5.29, 0.0, 45.36], [2.43, 9.05, 44.87], [0.97, 5.69, 44.42], [3.9, 5.69, 44.42], [5.29, 7.0, 43.93], [2.43, 6.75, 43.44], [2.43, 8.35, 43.36], [3.71, 9.06, 42.67], [1.16, 9.06, 42.67], [5.29, 7.99, 42.1], [2.44, 5.72, 41.53], [4.02, 6.75, 40.9], [0.86, 6.77, 40.9], [5.3, 6.04, 40.18], [5.28, 9.05, 40.18], [2.43, 0.11, 39.74], [1.01, 8.01, 39.2], [3.87, 8.01, 39.2], [5.3, 6.69, 38.67], [2.45, 6.97, 38.23], [2.43, 0.77, 38.22], [3.71, 0.06, 37.5], [1.16, 0.04, 37.51], [5.3, 1.09, 36.87], [2.44, 8.0, 36.34], [4.02, 6.95, 35.7], [0.86, 6.97, 35.71], [5.29, 7.68, 34.99], [5.31, 0.06, 34.98], [2.45, 8.99, 34.54], [1.02, 5.7, 34.01], [3.87, 5.7, 34.0], [5.28, 7.02, 33.47], [2.43, 6.75, 33.03], [2.45, 8.34, 33.02], [3.72, 9.07, 32.31], [1.17, 9.05, 32.3], [5.29, 8.02, 31.65], [2.44, 5.7, 31.11], [4.01, 6.73, 30.53], [0.86, 6.73, 30.55], [5.29, 6.04, 29.78], [5.28, 9.07, 29.82], [2.47, 0.04, 29.41], [1.01, 8.0, 28.88], [3.87, 7.96, 28.77], [5.3, 6.72, 28.32], [2.34, 6.97, 27.68], [2.49, 0.77, 27.92], [3.76, 0.05, 27.23], [1.15, 0.1, 27.27], [5.29, 1.03, 26.59], [2.43, 3.35, 46.4], [3.97, 2.36, 46.15], [0.9, 2.36, 46.16], [5.29, 3.03, 45.48], [5.29, 4.61, 45.36], [2.43, 4.44, 44.87], [0.97, 1.08, 44.42], [3.9, 1.08, 44.42], [5.29, 2.39, 43.93], [2.43, 2.15, 43.44], [2.43, 3.74, 43.36], [3.71, 4.45, 42.67], [1.16, 4.45, 42.67], [5.29, 3.38, 42.1], [2.44, 1.11, 41.53], [4.02, 2.14, 40.9], [0.86, 2.16, 40.9], [5.3, 1.43, 40.18], [5.28, 4.44, 40.18], [2.43, 4.72, 39.74], [1.01, 3.4, 39.2], [3.87, 3.4, 39.2], [5.3, 2.09, 38.67], [2.45, 2.36, 38.23], [2.43, 5.37, 38.22], [3.71, 4.66, 37.5], [1.16, 4.65, 37.51], [5.3, 5.69, 36.87], [2.44, 3.39, 36.34], [4.02, 2.34, 35.7], [0.86, 2.36, 35.71], [5.29, 3.07, 34.99], [5.31, 4.66, 34.98], [2.45, 4.39, 34.54], [1.02, 1.1, 34.01], [3.87, 1.1, 34.0], [5.28, 2.41, 33.47], [2.43, 2.14, 33.03], [2.45, 3.73, 33.02], [3.72, 4.46, 32.31], [1.17, 4.44, 32.3], [5.29, 3.42, 31.64], [2.45, 1.1, 31.13], [4.02, 2.18, 30.51], [0.87, 2.16, 30.51], [5.29, 1.45, 29.8], [5.31, 4.44, 29.76], [2.45, 4.77, 29.15], [1.04, 3.4, 28.77], [3.89, 3.45, 28.72], [5.3, 2.12, 28.28], [2.48, 2.35, 27.93], [2.41, 5.38, 27.62], [3.74, 4.77, 26.88], [1.13, 4.64, 26.9], [1.91, 8.02, 25.98]], "relaxed_positions_A": [[5.21, 7.0, 7.69], [2.35, 2.21, 7.69], [4.0, 9.19, 7.36], [1.14, 0.02, 7.36], [0.57, 5.06, 8.61], [3.42, 4.14, 8.62], [2.52, 8.66, 8.45], [5.36, 0.55, 8.46], [2.92, 6.91, 8.64], [0.07, 2.3, 8.65], [2.23, 5.38, 9.31], [5.08, 3.83, 9.31], [0.17, 8.38, 9.6], [3.03, 0.83, 9.6], [2.02, 5.16, 11.14], [4.87, 4.06, 11.14], [0.3, 8.4, 11.43], [3.15, 0.81, 11.43], [5.37, 6.83, 12.13], [2.52, 2.38, 12.12], [0.36, 5.19, 12.07], [3.21, 4.03, 12.07], [1.96, 8.78, 12.11], [4.82, 0.44, 12.11], [0.63, 1.73, 13.62], [3.49, 7.49, 13.62], [0.63, 4.28, 13.62], [3.49, 4.94, 13.62], [2.16, 0.44, 15.12], [5.01, 8.78, 15.12], [3.89, 4.05, 15.16], [1.03, 5.16, 15.16], [4.53, 2.37, 15.18], [1.68, 6.84, 15.18], [3.82, 0.81, 15.8], [0.97, 8.4, 15.8], [2.22, 4.02, 16.06], [5.07, 5.2, 16.06], [3.72, 0.59, 17.65], [0.87, 8.62, 17.65], [2.13, 3.79, 17.91], [4.98, 5.42, 17.91], [1.41, 2.24, 18.53], [4.27, 6.98, 18.53], [2.06, 0.56, 18.55], [4.91, 8.66, 18.55], [3.79, 4.17, 18.59], [0.93, 5.04, 18.59], [2.46, 6.34, 20.09], [5.31, 2.88, 20.09], [2.46, 8.88, 20.09], [5.31, 0.33, 20.09], [3.99, 5.07, 21.71], [1.14, 4.16, 21.68], [0.04, 8.63, 21.59], [2.89, 0.59, 21.61], [0.69, 6.95, 21.75], [3.52, 2.27, 21.71], [5.66, 5.4, 22.39], [2.8, 3.82, 22.37], [4.07, 8.6, 22.42], [1.15, 0.72, 22.36], [5.53, 5.06, 24.26], [2.65, 4.06, 24.24], [4.04, 8.41, 24.26], [1.09, 0.88, 24.2], [3.19, 6.9, 24.85], [0.34, 2.26, 25.13], [3.88, 5.23, 25.1], [1.04, 3.94, 25.19], [0.01, 8.74, 24.9], [2.72, 0.35, 24.76], [2.42, 7.96, 46.41], [3.96, 6.97, 46.16], [0.89, 6.97, 46.17], [5.28, 7.63, 45.49], [5.28, 0.0, 45.37], [2.42, 9.05, 44.88], [0.96, 5.69, 44.43], [3.89, 5.69, 44.43], [5.28, 7.0, 43.94], [2.42, 6.75, 43.45], [2.42, 8.34, 43.37], [3.7, 9.06, 42.68], [1.15, 9.06, 42.68], [5.28, 7.99, 42.11], [2.43, 5.72, 41.54], [4.01, 6.75, 40.91], [0.85, 6.76, 40.91], [5.29, 6.04, 40.19], [5.27, 9.05, 40.19], [2.42, 0.11, 39.75], [1.0, 8.01, 39.21], [3.86, 8.01, 39.21], [5.29, 6.69, 38.68], [2.44, 6.97, 38.24], [2.42, 0.77, 38.23], [3.7, 0.06, 37.51], [1.15, 0.04, 37.52], [5.29, 1.09, 36.88], [2.43, 7.99, 36.35], [4.01, 6.95, 35.71], [0.85, 6.97, 35.72], [5.28, 7.67, 35.0], [5.3, 0.05, 34.99], [2.44, 8.99, 34.55], [1.01, 5.7, 34.02], [3.86, 5.7, 34.01], [5.27, 7.02, 33.48], [2.42, 6.74, 33.04], [2.44, 8.34, 33.03], [3.71, 9.07, 32.32], [1.16, 9.05, 32.31], [5.28, 8.01, 31.68], [2.43, 5.71, 31.14], [3.99, 6.73, 30.51], [0.85, 6.73, 30.54], [5.28, 6.04, 29.77], [5.28, 9.07, 29.81], [2.46, 0.05, 29.4], [1.0, 7.99, 28.88], [3.87, 7.96, 28.77], [5.3, 6.72, 28.31], [2.34, 6.97, 27.67], [2.47, 0.78, 27.91], [3.73, 0.05, 27.19], [1.14, 0.1, 27.25], [5.28, 1.04, 26.6], [2.42, 3.35, 46.41], [3.96, 2.36, 46.16], [0.89, 2.36, 46.17], [5.28, 3.03, 45.49], [5.28, 4.61, 45.37], [2.42, 4.44, 44.88], [0.96, 1.08, 44.43], [3.89, 1.08, 44.43], [5.28, 2.39, 43.94], [2.42, 2.15, 43.45], [2.42, 3.74, 43.37], [3.7, 4.45, 42.68], [1.15, 4.45, 42.68], [5.28, 3.38, 42.11], [2.43, 1.11, 41.54], [4.01, 2.14, 40.91], [0.85, 2.16, 40.91], [5.29, 1.43, 40.19], [5.27, 4.44, 40.19], [2.42, 4.72, 39.75], [1.0, 3.4, 39.21], [3.86, 3.4, 39.21], [5.29, 2.08, 38.68], [2.44, 2.36, 38.24], [2.42, 5.37, 38.23], [3.7, 4.66, 37.51], [1.15, 4.65, 37.52], [5.29, 5.69, 36.88], [2.43, 3.39, 36.35], [4.01, 2.34, 35.71], [0.85, 2.36, 35.72], [5.28, 3.07, 35.0], [5.3, 4.66, 34.99], [2.44, 4.39, 34.55], [1.01, 1.1, 34.02], [3.86, 1.09, 34.01], [5.27, 2.41, 33.48], [2.42, 2.14, 33.04], [2.44, 3.73, 33.03], [3.71, 4.46, 32.32], [1.16, 4.44, 32.31], [5.29, 3.41, 31.67], [2.44, 1.1, 31.15], [4.0, 2.18, 30.51], [0.86, 2.16, 30.5], [5.28, 1.45, 29.81], [5.29, 4.44, 29.76], [2.44, 4.76, 29.13], [1.03, 3.4, 28.79], [3.87, 3.43, 28.75], [5.29, 2.12, 28.28], [2.46, 2.36, 27.91], [2.41, 5.37, 27.61], [3.74, 4.76, 26.86], [1.12, 4.66, 26.87], [1.95, 8.03, 25.99]], "largest_force_eV_per_A": 0.055}, "notes_on_the_results": {"warnings": ["The joined cell has rearranged, moving an atom of Mg in Mg₂SiO₄ by 3.4 Å, and another search could end elsewhere."]}, "run_times": ["structure search with the learned potential PET-MAD and D3 (184 atoms): 696 s on 16 vCPUs (AMD EPYC).", "r²SCAN+rVV10 potentials and edges of a bulk crystal in our DFT code, 2 runs (24 to 28 atoms): 7 s each on 16 vCPUs (AMD EPYC, Intel Xeon).", "HSE06 band edges of a bulk crystal in our DFT code (24 atoms): 18 s on 60 vCPUs (AMD EPYC).", "HSE06 band edges of a bulk crystal in our DFT code (28 atoms): 14 s on 16 vCPUs (Intel Xeon).", "r²SCAN+rVV10 relaxation of a slab in our DFT code, 7 runs (72 to 184 atoms): 60 to 1,849 s each on 16 vCPUs (AMD EPYC, Intel Xeon).", "r²SCAN+rVV10 single point of a slab in our DFT code, 7 runs (72 to 184 atoms): 37 to 224 s each on 16 vCPUs (Intel Xeon)."]}